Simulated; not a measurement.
{"property": "nucleation of a metal on a surface: a small cluster, flat against heaped", "metal": "Mo", "atoms": 2, "substrate": "bare monoclinic ZrO₂(-111)", "series": ["Mo clusters on bare monoclinic ZrO₂(-111), by the number of atoms", "Clusters of 2 atoms on bare monoclinic ZrO₂(-111), by the metal", "Clusters of 2 Mo atoms, by the substrate"], "slab": "The slab was cut from the bulk crystal, with 3 trilayers, of which the lowest is held. Its back is bare and relaxed. Its cell has 108 atoms.", "method": "Plane-wave PAW DFT, with a dipole correction, a 2×2 k-mesh and 0.03 eV of Gaussian smearing, from which the energies are extrapolated to none. r²SCAN+rVV10 (cutoff 570 eV) chose the structures. PBEsol (510 eV) and rev-vdW-DF2 (510 eV) relaxed those again wherever they give a value, with no wider search. All are on r²SCAN+rVV10's lattice. HSE06+D3(BJ) (510 eV) gives single points on r²SCAN+rVV10's structures. In the DFT code each final energy had a search for lower electronic states with collinear spins, which doesn't try every magnetic order. There is no spin–orbit, zero-point or thermal term, and no vibrations were calculated. The free atom is in each method's lowest state, which needn't be the real atom's.", "search": "The learned potentials PET-MAD-S v1.6.0 and PET-OMat-S v1.0.0 (with D3) and a third one relaxed 350 random, grown and altered starts, and any that split or came within 4.3 Å of its periodic image was dropped. r²SCAN+rVV10 at 450 eV on a 1×1 k-mesh shifted off Γ began to relax 17 of their low structures, and went on with 7, of which 3 had the full settings. A potential also chose some of the relaxations' steps, but every structure here ends on DFT's own forces (at most 0.06 eV/Å, or 0.08 in the other relaxed methods). The lone adatom was relaxed from a structure that another search had found.", "definitions": "A cluster is heaped if an atom sits on top of others, or stands over 1.2 Å above one and clearly further from the slab, so an upright one counts. Any other is called flat, and can be tilted, puckered or even three-dimensional. Either may be a saddle. One under which a bond of the slab has parted counts apart, as reacted. Reactions, alloying and defects weren't searched for. But for their difference, the energies are of the lower of flat and heaped, and a positive binding is a gain.", "known_errors": "This method missed our own marks against measurements. In r²SCAN+rVV10, dimers' binding on metals had a median error of 47% (0.09 eV; always guessing the measured median gives 34%), too strong in 6 of 14, with the right sign in 10 of 11 changes over 0.1 eV. Lone atoms' binding, nearly all on metals, had a median error of 26% (0.53 eV; always guessing the measured median gives 15%), too strong in 21 of 26, with the right sign in 48 of 62 changes over 0.1 eV. Whether the flat cluster of six is the lower gave the observed wetting in 50 of 59 pairs, and wrongly said 'wets' in 9 and 'does not wet' in 0, while guessing that metals alone are wetted gets 50. No nitride, silica or passivated face was among these. A search of twice the effort from another seed, on 25 random pairs of this sort, ended over 0.1 eV lower for 8 of 129 structures and as much higher for 1 (by at most 1.2 eV, or 11% of that one's binding against free atoms). It found 6 forms that the first hadn't, and missed 3. With a denser mesh (and a metal one layer thicker) or a wider sheet, the binding per atom of 12 clusters of four against free atoms moved by at most 0.09 eV (2%). Heaped less flat moved by at most 0.11 eV (10% of its mean size), but for one case whose new search missed the lowest heap, by 2.0 eV.", "doubts": ["Some of these results are doubtful; see the notes after them."], "energies_eV": {"binding per atom, against lone adatoms": {"r²SCAN+rVV10": 1.4, "PBEsol": 1.66, "rev-vdW-DF2": 1.69, "HSE06+D3(BJ)": 1.33}, "binding of the last atom, against a lone adatom": {"r²SCAN+rVV10": 2.8, "PBEsol": 3.32, "rev-vdW-DF2": 3.38, "HSE06+D3(BJ)": 2.65}, "energy per atom over the bulk metal": {"r²SCAN+rVV10": 3.31, "PBEsol": 3.31, "rev-vdW-DF2": 3.15}, "binding per atom, against free atoms": {"r²SCAN+rVV10": 2.68, "PBEsol": 3.8, "rev-vdW-DF2": 3.61, "HSE06+D3(BJ)": 2.66}}, "agreement_on_the_sign": {"binding per atom, against lone adatoms": "all 4 methods agree"}, "forms_not_found": {"heaped": "Of the heaped structures that r²SCAN+rVV10 followed, 7 became flat."}, "reacted_over_the_lowest_intact_in_r²SCAN+rVV10_eV": 0.05, "structures_in_r²SCAN+rVV10": {"surface_cell_ang": [[11.97, 0.0], [-4.98, 11.11]], "flat": {"shape": "a line", "raised_atoms": 0, "distances_between_neighbours_ang": [2.03], "each_atom's_nearest_in_the_slab_ang": ["O 2.11", "O 2.12, O 2.17"], "heights_over_the_clean_slab's_highest_atom_but_H_ang": [1.29, 0.98], "largest_move_of_a_slab_atom_but_H_ang": 0.23, "bader_charge_e": 0.47, "atoms'_Hirshfeld_moments_muB": [0.0, 0.0], "moment_of_the_cell_muB": 0.0, "highest_filled_and_lowest_empty_level_on_the_mesh_from_the_vacuum_eV": [-4.21, -2.86], "binding_within_the_cluster_lifted_off_and_frozen_eV": 2.58, "binding_of_that_frozen_cluster_to_the_slab_eV": 2.78, "distance_to_its_periodic_image_ang": 11.0, "atoms_from_its_middle_ang": ["Mo 0.56 0.83 0.15", "Mo -0.56 -0.83 -0.15"], "nearest_slab_atoms_ang": ["O 1.18 1.60 -1.71", "O -2.47 -1.08 -1.04", "O 0.48 -2.26 -1.43", "Zr -1.38 -2.03 -2.66", "Zr 1.73 -0.61 -2.18", "O -0.31 -0.10 -3.11", "Zr -0.80 1.90 -2.50"]}, "reacted": {"shape": "a line", "distances_between_neighbours_ang": [2.13], "each_atom's_nearest_in_the_slab_ang": ["O 2.06, O 2.24", "O 1.98"], "heights_over_the_clean_slab's_highest_atom_but_H_ang": [1.0, 1.13], "slab_bonds_parted": {"O–Zr": 1}, "largest_move_of_a_slab_atom_but_H_ang": 1.64, "bader_charge_e": 0.46, "atoms'_Hirshfeld_moments_muB": [2.2, -0.7], "moment_of_the_cell_muB": 2.0, "highest_filled_and_lowest_empty_level_on_the_mesh_from_the_vacuum_eV": [-3.79, -3.03], "distance_to_its_periodic_image_ang": 9.9, "atoms_from_its_middle_ang": ["Mo 1.06 -0.08 -0.06", "Mo -1.06 0.08 0.07"], "nearest_slab_atoms_ang": ["O -1.66 1.73 -0.84", "O 1.91 1.52 -1.04", "O 1.75 -1.06 -1.95", "Zr -0.40 -1.82 -2.10", "Zr -2.87 0.89 -2.37", "Zr 0.17 2.41 -1.86", "Zr 2.93 0.62 -2.62"]}}, "states_in_HSE06+D3(BJ)": {"flat": {"moment_of_the_cell_muB": 0.0, "highest_filled_and_lowest_empty_level_on_the_mesh_from_the_vacuum_eV": [-4.39, -2.43]}, "clean slab": {"band_edges_from_the_vacuum_on_a_2x2_mesh_through_Gamma_eV": [-7.54, -2.34]}}, "lone_adatom": {"binding_against_the_free_atom_eV": {"r²SCAN+rVV10": 1.28, "PBEsol": 2.15, "rev-vdW-DF2": 1.92, "HSE06+D3(BJ)": 1.33}, "in_r²SCAN+rVV10": {"each_atom's_nearest_in_the_slab_ang": ["O 2.02, O 2.07"], "heights_over_the_clean_slab's_highest_atom_but_H_ang": [0.42], "largest_move_of_a_slab_atom_but_H_ang": 0.52, "bader_charge_e": 0.52, "atoms'_Hirshfeld_moments_muB": [1.8], "moment_of_the_cell_muB": 2.0, "highest_filled_and_lowest_empty_level_on_the_mesh_from_the_vacuum_eV": [-4.02, -2.95]}}, "free_atom's_unpaired_electrons": {"r²SCAN+rVV10": 6.0, "PBEsol": 6.0, "rev-vdW-DF2": 6.0, "HSE06+D3(BJ)": 6.0}, "bulk_metal_cohesive_energy_eV": {"r²SCAN+rVV10": 5.99, "PBEsol": 7.12, "rev-vdW-DF2": 6.76}, "clean_slab_in_r²SCAN+rVV10": {"band_edges_from_the_vacuum_on_a_2x2_mesh_through_Gamma_eV": [-6.85, -2.73]}, "notes_on_the_results": {"doubts": ["With 1 Mo a reacted structure lies lower in r²SCAN+rVV10, so the intact ones that the energies use are only metastable."]}, "run_times": ["relaxations with a learned potential, and not DFT, 5 runs (109 to 110 atoms): 1 to 14 s each on one shared H100.", "search for a cluster's structures on the learned potential PET-MAD-S v1.6.0, 2 runs (109 to 110 atoms): 660 to 685 s each on 8 vCPUs (AMD EPYC, Intel Xeon).", "search for a cluster's structures on the learned potential PET-OMat-S v1.0.0, 2 runs (109 to 110 atoms): 220 to 400 s each on 8 vCPUs (AMD EPYC, Intel Xeon).", "r²SCAN+rVV10 points of a first look at a cluster, in the DFT code, 8 runs (109 to 110 atoms): 227 to 1,070 s each on 8 vCPUs (AMD EPYC, AMD EPYC 9755, Intel Xeon).", "r²SCAN+rVV10 points of a first look at a cluster (first steps chosen on PET-MAD-S v1.6.0, corrected to them), in the DFT code, 7 runs (109 to 110 atoms): 360 to 1,445 s each on 8 vCPUs (AMD EPYC, AMD EPYC 9755, Intel Xeon).", "r²SCAN+rVV10 points of a first look at a cluster (first steps chosen on PET-OMat-S v1.0.0, corrected to them), in the DFT code, 13 runs (109 to 110 atoms): 255 to 1,161 s each on 8 vCPUs (AMD EPYC, AMD EPYC 9755, Intel Xeon).", "r²SCAN+rVV10 points that relax a cluster (first steps chosen on PET-MAD-S v1.6.0, corrected to them), in the DFT code, 5 runs (109 to 110 atoms): 50 to 1,878 s each on 8 vCPUs (AMD EPYC, AMD EPYC 9755, Intel Xeon).", "r²SCAN+rVV10 points that relax a cluster, in the DFT code, 3 runs (110 atoms): 217 to 1,133 s each on 8 vCPUs (AMD EPYC, Intel Xeon).", "r²SCAN+rVV10 points that relax a cluster, with the search for lower states, in the DFT code (110 atoms): 1,600 s on 16 vCPUs (Intel Xeon).", "r²SCAN+rVV10 points that relax a cluster, with the search for lower states (first steps chosen on PET-MAD-S v1.6.0, corrected to them), in the DFT code, 3 runs (109 to 110 atoms): 667 to 1,227 s each on 16 vCPUs (AMD EPYC).", "PBEsol points that relax a cluster, with the search for lower states (first steps chosen on PET-MAD-S v1.6.0, corrected to them), in the DFT code (110 atoms): 386 s on 16 vCPUs (AMD EPYC).", "rev-vdW-DF2 points that relax a cluster, with the search for lower states (first steps chosen on PET-MAD-S v1.6.0, corrected to them), in the DFT code (110 atoms): 875 s on 16 vCPUs (Intel Xeon).", "HSE06+D3(BJ) single point of a cluster on its slab, with the search for lower states, in the DFT code, 3 runs (109 to 110 atoms): 75 to 144 s each on one H100.", "r²SCAN+rVV10 single points of a cluster lifted off its slab, with the search for lower states, in the DFT code (2 atoms): 260 s on 8 vCPUs (Intel Xeon).", "r²SCAN+rVV10 relaxation of a clean slab (108 atoms): 645 s on 16 vCPUs (Intel Xeon).", "test of whether clusters break a slab's bonds, on the learned potential PET-MAD-S v1.6.0 (112 atoms): 260 s on 4 vCPUs (AMD EPYC).", "test of whether clusters break a slab's bonds, on the learned potential PET-OMat-S v1.0.0 (112 atoms): 190 s on 4 vCPUs (AMD EPYC).", "drawing of a cluster's random starts, 14 runs (109 to 114 atoms): 3 to 4 s each on 4 vCPUs (AMD EPYC).", "r²SCAN+rVV10 points that relax a cluster (first steps chosen on PET-OMat-S v1.0.0, corrected to them), in the DFT code, 2 runs (109 atoms): 329 to 1,090 s each on 8 vCPUs (AMD EPYC, AMD EPYC 9755).", "r²SCAN+rVV10 points that relax a cluster, with the search for lower states (first steps chosen on PET-OMat-S v1.0.0, corrected to them), in the DFT code (109 atoms): 565 s on 16 vCPUs (AMD EPYC).", "PBEsol relaxation of a clean slab, 2 runs (108 atoms): 99 to 206 s each on 16 vCPUs (Intel Xeon).", "PBEsol points that relax a cluster, with the search for lower states (first steps chosen on PET-OMat-S v1.0.0, corrected to them), in the DFT code (109 atoms): 830 s on 16 vCPUs (Intel Xeon).", "rev-vdW-DF2 relaxation of a clean slab, 2 runs (108 atoms): 133 to 231 s each on 16 vCPUs (Intel Xeon).", "rev-vdW-DF2 points that relax a cluster, with the search for lower states (first steps chosen on PET-OMat-S v1.0.0, corrected to them), in the DFT code (109 atoms): 633 s on 16 vCPUs (AMD EPYC 9755).", "r²SCAN+rVV10 points that relax a cluster, with the search for lower states, in the DFT code (109 atoms): 28 s on one H100.", "PBEsol points that relax a cluster, with the search for lower states, in the DFT code (109 atoms): 61 s on one H100.", "rev-vdW-DF2 points that relax a cluster, with the search for lower states, in the DFT code (109 atoms): 27 s on one H100.", "r²SCAN+rVV10 single point of a clean slab, with the search for lower states, in the DFT code (108 atoms): 522 s on 16 vCPUs (AMD EPYC 9755).", "r²SCAN+rVV10 states of a free atom in the DFT code (1 atoms): 34 s on 8 vCPUs (AMD EPYC).", "r²SCAN+rVV10 relaxation of a bulk metal in the DFT code (1 atoms): 11 s on 8 vCPUs (AMD EPYC).", "r²SCAN+rVV10 single point of a clean slab, for its band edges, in the DFT code (108 atoms): 24 s on 32 vCPUs (Intel Xeon).", "PBEsol single point of a clean slab, with the search for lower states, in the DFT code (108 atoms): 89 s on 16 vCPUs (AMD EPYC).", "PBEsol states of a free atom in the DFT code (1 atoms): 13 s on 8 vCPUs (AMD EPYC).", "PBEsol relaxation of a bulk metal in the DFT code (1 atoms): 8 s on 8 vCPUs (AMD EPYC).", "rev-vdW-DF2 single point of a clean slab, with the search for lower states, in the DFT code (108 atoms): 103 s on 16 vCPUs (AMD EPYC).", "rev-vdW-DF2 states of a free atom in the DFT code (1 atoms): 24 s on 8 vCPUs (AMD EPYC).", "rev-vdW-DF2 relaxation of a bulk metal in the DFT code (1 atoms): 8 s on 8 vCPUs (AMD EPYC).", "HSE06+D3(BJ) single point of a clean slab, with the search for lower states, in the DFT code (108 atoms): 2,387 s on 32 vCPUs (AMD EPYC 9755).", "HSE06+D3(BJ) states of a free atom in the DFT code (1 atoms): 25 s on 8 vCPUs (AMD EPYC).", "HSE06+D3(BJ) single point of a clean slab, for its band edges, in the DFT code (108 atoms): 110 s on 32 vCPUs (Intel Xeon)."]}